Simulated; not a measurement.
{"material": "amorphous Si₆₉Al₃₁ oxynitride with 37% N", "family": "silicate, aluminate and oxynitride glasses", "design": {"Al": 31, "Mg": 0, "Sr": 0, "La": 0, "Y": 0, "Sc": 0, "Ta": 0, "Ti": 0, "nitrogen": 37}, "nominal_atomic_percent": {"Si": 26.98, "Al": 12.12, "O": 38.36, "N": 22.53}, "method": "One small cell of this glass, which a learned potential quenched from the melt. r²SCAN in the DFT code relaxed the atoms without spin, in a cell whose volume the potential had set, and HSE06 was run on the result. A gap lies between a cell's highest filled and lowest empty levels at Γ, so tail and defect states count. The formation energy is from the elements' crystals and O₂ and N₂ molecules, with no correction. The quench is many orders of magnitude faster than any real melt's, and the glass has no hydrogen or pores, so a deposited film may be denser or lighter. This composition may crystallise, unmix or lose nitrogen when it is really melted.", "check_against_measurements": "None of these values has been checked against measurements.", "atoms_in_the_cell": {"Al": 10, "N": 18, "O": 30, "Si": 21}, "shows_crystalline_order": false, "formation_energy_ev_per_atom": -2.166, "r2scan_gap_ev": 3.637, "hse06_gap_ev": 4.554, "relaxation": {"converged": true, "steps": 8, "energy_change_ev": -0.075, "largest_force_left_ev_per_angstrom": 0.011}, "structure_from_the_learned_potential": {"cubic_cell_side_angstrom": 9.867, "positions_angstrom": {"Al": [[7.522, 2.47, 9.839], [4.736, 1.837, 9.487], [7.617, 4.782, 7.217], [6.79, 1.915, 5.285], [0.505, 8.401, 8.04], [3.223, 8.135, 5.936], [4.368, 3.57, 4.508], [6.428, 0.209, 7.962], [2.078, 3.272, 8.182], [2.785, 0.219, 8.105]], "N": [[2.435, 7.133, 0.527], [8.041, 8.306, 1.556], [1.492, 4.656, 9.29], [5.799, 4.866, 7.94], [1.353, 1.516, 1.857], [9.661, 7.09, 9.438], [0.849, 9.401, 9.654], [4.284, 5.531, 0.514], [4.087, 9.367, 4.796], [6.863, 2.33, 3.42], [8.68, 8.419, 4.472], [6.31, 2.059, 8.469], [4.986, 2.219, 5.739], [2.584, 1.002, 6.42], [0.744, 8.1, 2.451], [9.865, 5.96, 4.05], [6.589, 3.883, 0.816], [7.214, 0.342, 6.222]], "O": [[8.667, 4.601, 8.618], [9.539, 5.166, 1.356], [7.95, 5.899, 5.967], [9.235, 2.009, 0.046], [7.43, 8.86, 8.754], [2.526, 5.941, 2.857], [2.229, 8.491, 7.473], [9.297, 7.878, 6.674], [6.141, 9.618, 3.111], [6.84, 6.508, 9.746], [9.598, 3.319, 3.147], [7.059, 3.341, 6.349], [4.562, 7.533, 2.59], [5.026, 4.285, 3.114], [8.798, 0.634, 2.798], [1.917, 1.658, 8.997], [4.216, 4.724, 5.774], [3.921, 2.229, 1.096], [9.862, 0.345, 6.712], [6.781, 1.165, 0.948], [0.967, 2.994, 6.809], [1.962, 7.474, 4.94], [7.561, 4.941, 3.119], [3.596, 9.845, 2.234], [4.504, 0.234, 8.609], [3.339, 2.088, 3.816], [3.949, 2.993, 8.195], [0.67, 1.422, 4.541], [3.211, 5.776, 7.874], [4.673, 7.25, 6.463]], "Si": [[4.549, 5.743, 6.962], [7.893, 7.76, 0.025], [9.155, 4.87, 2.908], [3.773, 1.08, 5.259], [5.883, 5.189, 9.792], [1.021, 1.537, 6.123], [1.385, 6.887, 3.573], [6.477, 3.833, 2.563], [0.742, 1.182, 0.228], [8.955, 6.877, 5.234], [3.049, 1.497, 2.209], [0.188, 1.797, 3.065], [0.95, 7.958, 0.729], [3.583, 6.551, 1.74], [8.612, 9.339, 5.957], [4.626, 9.04, 3.223], [2.809, 5.743, 9.433], [7.057, 0.925, 2.494], [9.79, 5.286, 9.601], [5.489, 3.092, 7.306], [9.0, 8.661, 2.797]]}}, "structure_relaxed_by_dft": {"cubic_cell_side_angstrom": 9.867, "positions_angstrom": {"Al": [[7.507, 2.434, 9.86], [4.676, 1.846, 9.468], [7.621, 4.794, 7.191], [6.777, 1.903, 5.28], [0.488, 8.39, 8.021], [3.216, 8.11, 5.926], [4.386, 3.551, 4.527], [6.424, 0.214, 7.958], [2.071, 3.289, 8.174], [2.729, 0.169, 8.168]], "N": [[2.473, 7.161, 0.509], [8.013, 8.339, 1.556], [1.507, 4.689, 9.278], [5.809, 4.874, 7.944], [1.366, 1.492, 1.88], [9.668, 7.124, 9.442], [0.927, 9.42, 9.614], [4.305, 5.542, 0.517], [4.067, 9.359, 4.807], [6.855, 2.313, 3.421], [8.704, 8.421, 4.461], [6.285, 2.044, 8.485], [4.979, 2.202, 5.768], [2.568, 0.996, 6.462], [0.757, 8.105, 2.424], [9.862, 5.962, 4.012], [6.6, 3.87, 0.822], [7.207, 0.331, 6.22]], "O": [[8.699, 4.658, 8.567], [9.503, 5.18, 1.321], [7.913, 5.9, 5.911], [9.236, 1.98, 0.054], [7.435, 8.869, 8.751], [2.532, 5.959, 2.834], [2.21, 8.452, 7.455], [9.248, 7.862, 6.677], [6.16, 9.611, 3.173], [6.853, 6.511, 9.767], [9.588, 3.316, 3.089], [7.04, 3.338, 6.356], [4.58, 7.53, 2.609], [5.038, 4.274, 3.134], [8.809, 0.623, 2.802], [1.934, 1.696, 9.028], [4.209, 4.711, 5.781], [3.915, 2.24, 1.11], [9.86, 0.319, 6.73], [6.791, 1.124, 0.961], [0.925, 2.986, 6.837], [1.946, 7.468, 4.929], [7.555, 4.933, 3.118], [3.638, 9.847, 2.244], [4.457, 0.231, 8.627], [3.344, 2.077, 3.841], [3.935, 3.019, 8.188], [0.636, 1.454, 4.573], [3.241, 5.812, 7.872], [4.693, 7.247, 6.418]], "Si": [[4.567, 5.752, 6.954], [7.878, 7.779, 0.03], [9.139, 4.869, 2.869], [3.757, 1.061, 5.298], [5.905, 5.182, 9.798], [1.011, 1.529, 6.155], [1.392, 6.892, 3.55], [6.478, 3.82, 2.568], [0.763, 1.194, 0.237], [8.945, 6.865, 5.197], [3.066, 1.487, 2.227], [0.185, 1.797, 3.074], [0.984, 7.975, 0.709], [3.603, 6.572, 1.73], [8.608, 9.328, 5.955], [4.644, 9.031, 3.242], [2.837, 5.764, 9.428], [7.054, 0.904, 2.502], [9.802, 5.32, 9.575], [5.494, 3.096, 7.317], [9.011, 8.664, 2.775]]}}, "run_times": ["a learned potential's quench at 7 K/ps in LAMMPS, 4 melts to a run, 4 runs (399 to 404 atoms): 3,600 to 4,144 s each on 4 vCPUs (AMD EPYC).", "a learned potential's quench of 6 small cells in LAMMPS (79 atoms): 227 s on 4 vCPUs (AMD EPYC).", "r²SCAN relaxation, 6 runs (77 to 79 atoms): 15 to 54 s each on 16 vCPUs (AMD EPYC, Intel Xeon).", "r²SCAN single point, 6 runs (77 to 79 atoms): 5 to 14 s each on 16 vCPUs (AMD EPYC, Intel Xeon).", "HSE06 single point, 6 runs (77 to 79 atoms): 11 to 26 s each on 16 vCPUs (AMD EPYC, Intel Xeon)."]}